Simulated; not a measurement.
{"formula": "Ca11GaP9", "space_group": "Iba2", "property": "relaxed structure and formation energy", "method": {"name": "r²SCAN", "program": "dft", "known_error": "On compounds other than oxides and halides in our tests, it missed measured formation enthalpies by 0.06 eV per atom and volumes by 1.6% on average. Its competing phases and elements may have used any of our builds. Put on one zero, their energies agreed within 0.13 meV per atom in nine of ten, but about one magnetic run in fifty ended in another state."}, "notes": ["A learned potential took the relaxation's first steps, and DFT finished it. No distortion of lower symmetry was looked for, except any that an order of spins or orbitals brings, so the crystal may be unstable against one.", "The hull is built from a list of measured and predicted phases of these elements, in the same method. Most of those were relaxed by a learned potential and then loosely by DFT, which in a few left the potential's cell as it was.", "A label such as Ca1 counts that element's sites, in the structure's order.", "The formation energy is relative to fcc Ca, α-Ga and black P (measured enthalpies usually start from red P or else from white P, which lies higher).", "Our list of phases has no other structure of this formula, so none was compared.", "The gap in r²SCAN is typically 20 to 30% too narrow, by our tests."], "structure": {"cell": {"a": 10.844, "b": 11.601, "c": 15.226}, "sites": [["Ca", "4a", 0, 0, 0], ["Ca", "8c", 0.0788, 0.2774, 0.0267], ["Ca", "8c", 0.0936, 0.2746, 0.3404], ["Ca", "8c", 0.1535, 0.1765, 0.6817], ["Ca", "8c", 0.1819, 0.4469, 0.5559], ["Ca", "8c", 0.185, 0.4461, 0.8138], ["Ga", "4a", 0, 0, 0.2846], ["P", "4b", 0, 0.5, 0.4331], ["P", "8c", 0.0301, 0.4073, 0.1862], ["P", "8c", 0.1288, 0.1131, 0.183], ["P", "8c", 0.1374, 0.1325, 0.8666], ["P", "8c", 0.1721, 0.1796, 0.5024]], "relaxed_in": "r²SCAN", "before_relaxation": {"source": "a guess, made by putting other elements into another crystal's structure, and relaxing or resizing it with learned potentials", "space_group": "Iba2", "cell": {"a": 10.857, "b": 11.587, "c": 15.233}, "sites": [["Ca", "4a", 0, 0, 0], ["Ca", "8c", 0.078, 0.2774, 0.0266], ["Ca", "8c", 0.0929, 0.2749, 0.34], ["Ca", "8c", 0.1541, 0.1769, 0.6813], ["Ca", "8c", 0.1829, 0.447, 0.5553], ["Ca", "8c", 0.1857, 0.4459, 0.8142], ["Ga", "4a", 0, 0, 0.2834], ["P", "4b", 0, 0.5, 0.4329], ["P", "8c", 0.0301, 0.407, 0.186], ["P", "8c", 0.1283, 0.1127, 0.1827], ["P", "8c", 0.1359, 0.1316, 0.8657], ["P", "8c", 0.1731, 0.1801, 0.5019]]}}, "values": {"formation_energy_eV_per_atom": -1.306, "energy_above_hull_meV_per_atom": 0, "cohesive_energy_eV_per_atom": 3.98, "band_gap_eV": 1.76, "gap_is_direct": false, "least_direct_gap_eV": 1.93, "density_g_per_cm3": 2.74, "volume_Å3_per_atom": 22.8, "magnetic_order": "none", "dimensions_of_bonding": 3, "is_polar": true, "nearest_neighbours_Å": {"P–P": 2.25, "Ga–P": 2.46, "Ca–P": 2.74}, "neighbours": {"Ca1": "6 P (2 at 2.80, 2 at 2.95 and 2 at 3.38 Å), 1 Ga at 3.28 Å and 2 Ca at 3.35 Å [CaP₆ octahedron, uneven bonds, angles 69 to 99°]", "Ca2": "6 P at 2.77 to 3.10 Å [CaP₆ octahedron, uneven bonds, angles 73 to 104°]", "Ca3": "6 P at 2.83 to 3.14 Å", "Ca4": "7 P at 2.74 to 3.57 Å and 1 Ga at 3.07 Å [distorted CaP₇ pentagonal bipyramid]", "Ca5": "7 P at 2.79 to 3.60 Å and 6 Ca at 3.42 to 3.74 Å [distorted CaP₇ pentagonal bipyramid]", "Ca6": "6 P (5 at 2.78 to 3.08 and 1 at 3.57 Å), 2 Ca at 3.41 and 3.53 Å and 1 Ga at 3.50 Å [1 more P at 3.76 Å]", "Ga": "4 P (2 at 2.46 and 2 at 2.48 Å) and 2 Ca at 3.07 Å [GaP₄ tetrahedron, angles 102 to 120°]", "P1": "8 Ca at 2.78 to 3.14 Å", "P2": "1 P at 2.25 Å and 8 Ca at 2.89 to 3.57 Å", "P3": "1 Ga at 2.46 Å and 8 Ca at 2.91 to 3.40 Å", "P4": "1 Ga at 2.48 Å and 7 Ca (6 at 2.87 to 3.14 and 1 at 3.60 Å)", "P5": "8 Ca at 2.74 to 3.57 Å"}, "lowest_mixture_of_other_formulas": [{"formula": "Ca4P3", "space_group": "Pbam", "share_of_atoms": 0.667, "formation_energy_eV_per_atom": -1.341, "structure_is_by_analogy": true}, {"formula": "Ca3GaP3", "space_group": "Pnma", "share_of_atoms": 0.333, "formation_energy_eV_per_atom": -1.196, "structure_is_by_analogy": true}], "energy_above_that_mixture_meV_per_atom": -13}, "notes_on_the_results": {"notes": ["Through its 6 to 7 P, each Ca shares faces with 5 to 10 Ca and 0 to 1 Ga, edges with 1 to 6 Ca and 0 to 2 Ga, and corners with 14 to 16 Ca and 0 to 2 Ga. Through its 4 P, Ga shares faces with 2 Ca, edges with 6 Ca, and corners with 12 Ca.", "The relaxed crystal is itself among the listed phases, one built by analogy with a form of Ca₁₁GaSb₉.", "No moments survive from a start with parallel spins.", "The band gap is indirect, from Γ to the zone-boundary point k = (0.5, 0.5, 0). The least direct gap lies at Γ. Here k is in the reciprocal axes of the conventional cell."]}, "run_times": {"relaxation_and_ground_state": ["The learned potential PET-MAD, first guess at the structure, which DFT may not use (42 atoms): 8 s on 4 vCPUs (AMD EPYC).", "r²SCAN single point, 2 runs (42 atoms): 25 s (48 k-points) and 27 s (16 k-points, spin-polarised) on 16 vCPUs (Intel Xeon).", "r²SCAN relaxation (42 atoms, 16 k-points, 6 steps): 18 s on 16 vCPUs (Intel Xeon).", "r²SCAN single point with band energies, 2 runs (42 atoms, 16 k-points): 25 s (bands at 18 k-points) and 58 s (bands at 38 k-points) on 16 vCPUs (Intel Xeon).", "Together these used 41 vCPU-minutes."]}}